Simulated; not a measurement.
{"material": "Fm-3m YB₁₂(100) on R-3m RbLaO₂(10-14)", "family": "metals on semiconductors and insulators", "design": {"substrate": "RbLaO2", "film": "YB12", "fit": 1}, "method": "One abrupt interface between two stoichiometric slabs in vacuum, at 0 K, with the film strained to the substrate. Indices are on the axes of each space group's standard setting. Each crystal was relaxed beforehand in r²SCAN+rVV10 in VASP. The learned potential PET-MAD ranked its faces and endings, and with D3 chose the arrangement, and but for magnetic metals and some other magnets set the film's thinning and inner displacements and each slab's far face, which DFT holds as they are. r²SCAN+rVV10 in our DFT code (PAW, 480 eV, dipole correction) relaxed up to 6 Å on each side of the interface, and the same atoms of each slab alone, for up to three pairs of endings. The values are those of the pair with the highest work of separation less the cost of its two cuts, which is the potential's less what the bare slabs gain in DFT. Band edges are those of the unstrained bulk crystals in HSE06, plus any spin–orbit shift from r²SCAN in VASP, lined up by the atoms' potentials in each slab's middle, and followed to the interface along any field there.", "check_against_measurements": {"summary": "The barriers were compared with published measurements on 249 pairs, whatever face was measured and with a pair's two barriers related by its measured gap, and were 0.45 eV off for electrons and 0.53 for holes (root mean square), with the largest misses on wide gaps. Their differences between two substrates under one metal beat predicting none, though for electrons only narrowly without the gaps of over 5 eV, but those between two metals on one substrate didn't: they were 0.44 eV off against 0.38, though 70% of those measured at 0.2 eV or more had the right sign. The works were compared with those of 62 pairs, mostly from liquid drops on ceramics or glass and then raised by 28% (the median by which the solid metals' calculated surface energies exceed their liquids' measured surface tensions), and were 0.76 J/m² too high on average, most of all on nitrides, SiC and diamond, and their differences were worse than predicting none (1.04 against 0.54 J/m²). The dipole is unchecked. Where two metals' barriers were calculated to differ by 0.65 eV or more, the measured difference was typically a third of that, so a ranking of metals is the calculation's, and may not hold in real contacts. The 25 electron barriers that were calculated at 0.6 eV or less, with 1.5 eV or more for holes, were 0.5 eV too low on average. About a fifth of the library was added after this comparison: most of its magnets, ordered alloys and semimetals, every crystal of over 24 atoms, and those with Pr, Nd or a noble gas. Eleven electron barriers with those metals, seven of them Cr's, were then 0.77 eV off, or 0.43 without Cr on BN, which was 2.2 eV too low. Three more were stopped unfinished.", "properties": {"electron barrier": {"bar": "missed, with an error in a change of substrate of 0.63 eV, against a bar of 0.40 and 1.31 for predicting no change", "least_change_taken_as_resolved": "0.65 eV"}, "hole barrier": {"bar": "missed, with an error in a change of substrate of 0.80 eV, against a bar of 0.40 and 1.71 for predicting no change", "least_change_taken_as_resolved": "0.8 eV"}}, "failed": {"a barrier's change between two metals on one substrate": "an error of 0.44 eV, against a bar of 0.40 and 0.38 for predicting no change", "work of separation": "an error in a change of 1.04 J/m², against a bar of 0.45 and 0.54 for predicting no change"}}, "known_limit": "Against measurements of liquid metals on crystals with a gap, this method's works of separation did worse than predicting no change. They are those of ideal, clean faces, and can be many times the measured ones, above all on diamond, SiC and nitrides. Our DFT code often warns that a k-mesh, which is shifted off Γ, lacks the crystal's symmetry. For 107 bulk crystals with that warning, the HSE06 gaps were within 0.1 eV of VASP's. Its effect on the slabs is untested.", "warnings": ["Nothing tests how far the two crystals would react in time, or whether this interface could be grown. Other faces, endings or oxygen contents can give very different values."], "substrate": {"formula": "RbLaO2", "space_group": "R-3m", "lattice_lengths_A": [3.722, 3.722, 19.47], "face": "(10-14)", "cells_in_the_ending": 1, "outer_planes_before_relaxing": "RbLaO, O at 0.5 Å, RbLaO at 2.8 Å", "on_the_relaxed_bare_face": "each element's outermost atom lies at a depth of 0.0 Å for Rb, 0.1 Å for O and 0.3 Å for La", "hse06_gap_eV": 4.75, "r2scan_rvv10_gap_without_spin_orbit_coupling_eV": 3.78, "spin_orbit_coupling_included": true, "bare_ionisation_energy_eV": 4.5, "bare_electron_affinity_eV": -0.25}, "film": {"formula": "YB12", "space_group": "Fm-3m", "lattice_lengths_A": [7.488, 7.488, 7.488], "face": "(100)", "cells_in_the_ending": 1, "outer_planes_before_relaxing": "B₄, B₄ at 1.2 Å, YB₄ at 2.5 Å", "on_the_relaxed_bare_face": "each element's outermost atom lies at a depth of 0.0 Å for B and 2.5 Å for Y", "note": "The lattice lengths are the unstrained crystal's, and the bare levels the strained film's.", "bare_work_function_eV": 5.2}, "fit": "2 cells of YB₁₂(100) on 2 of RbLaO₂(10-14), with [010] along [1-210], in 58.0 Å² and 134 atoms; the film is strained by +4.0% and −0.6% in the plane and −0.8% along its normal", "values": {"electron_barrier_eV": 1.43, "hole_barrier_eV": 3.31, "work_of_separation_J_per_m2": 1.54, "shortest_distance_across_A": 1.39, "interface_dipole_eV": 4.01}, "standard_errors": {}, "definitions": {"electron_barrier_eV": "The substrate's conduction edge less the Fermi level.", "hole_barrier_eV": "The Fermi level less the substrate's valence edge.", "work_of_separation_J_per_m2": "The energy to part the interface into two relaxed slabs, with the film still strained.", "shortest_distance_across_A": "The shortest distance between an atom of the substrate and one of the film.", "interface_dipole_eV": "How far joining raises the film's levels against the substrate's, from where a common vacuum level puts them."}, "search": ["the learned potential PET-MAD, with D3's dispersion, relaxed 32 placings of 2 pairs of endings, and has a work of separation of 1.68 J/m² for this one", "RbLaO₂ ends, before relaxing and in one cell of its face, in RbLaO, O at 0.5 Å, RbLaO at 2.8 Å", "YB₁₂ ends, before relaxing and in one cell of its face, in B₄, B₄ at 1.2 Å, YB₄ at 2.5 Å"], "other_endings": ["in the same DFT with YB₁₂ ending in YB₄, B₄ at 1.3 Å, B₄ at 2.5 Å, which ranks 0.38 J/m² behind: electron barrier 1.29 eV, hole barrier 3.45 eV, dipole +2.51 eV and work of separation 1.05 J/m², with a bare work function of 3.56 eV for YB₁₂ and Y–O nearest across (its joined cell's furthest atom, of O, moved 0.78 Å)"], "bonding": "shortest distance across 1.39 Å (B–O, the film's atom first); contacts within 1.17 times their covalent radii and 0.7 Å of both atoms' shortest: B–O 3.5 per nm² at 1.39–1.43 Å, B–La 6.9 per nm² at 2.64–3.27 Å, B–Rb 10.4 per nm² at 2.78–3.41 Å", "structure": {"cell_A": [[7.445, 0.0, 0.0], [0.0, 7.784, 0.0], [0.0, 0.0, 43.2]], "symbols": "O Rb La O O Rb La O O Rb La O O Rb La O O Rb La O O Rb La O O Rb La O O Rb La O O Rb La O O Rb La O O Rb La O O Rb La O O Rb La O O Rb La O Y B B B B B B B B B B B B Y B B B B B B B B B B B B Y B B B B B B B B B B B B Y B B B B B B B B B B B B Y B B B B B B B B B B B B Y B B B B B B B B B B B B", "substrate_atoms": 56, "positions_from_the_learned_potential_A": [[1.86, 7.28, 7.62], [3.73, 4.9, 7.42], [3.72, 0.94, 7.74], [1.86, 2.61, 7.92], [3.72, 1.22, 10.06], [1.86, 6.66, 10.35], [1.86, 2.84, 10.29], [0.0, 4.4, 10.57], [1.86, 2.97, 12.78], [3.72, 0.66, 13.02], [3.72, 4.56, 13.02], [1.86, 6.14, 13.25], [3.72, 4.75, 15.47], [1.86, 2.44, 15.7], [1.86, 6.34, 15.7], [0.0, 0.14, 15.94], [1.86, 6.53, 18.15], [3.72, 4.22, 18.39], [3.72, 0.33, 18.39], [1.86, 1.92, 18.63], [3.72, 0.53, 20.83], [1.86, 5.98, 21.17], [1.86, 2.15, 21.04], [7.44, 3.74, 21.48], [1.87, 2.26, 23.37], [0.23, 7.71, 23.85], [7.42, 3.56, 23.95], [1.87, 5.28, 24.3], [5.58, 7.28, 7.62], [0.0, 4.9, 7.42], [7.44, 0.94, 7.74], [5.58, 2.61, 7.92], [0.0, 1.22, 10.06], [5.59, 6.66, 10.35], [5.58, 2.84, 10.29], [3.72, 4.4, 10.57], [5.58, 2.97, 12.78], [7.44, 0.66, 13.02], [7.44, 4.56, 13.02], [5.58, 6.14, 13.25], [7.44, 4.75, 15.47], [5.58, 2.44, 15.7], [5.58, 6.34, 15.7], [3.72, 0.14, 15.94], [5.58, 6.53, 18.15], [7.44, 4.22, 18.39], [7.44, 0.33, 18.39], [5.58, 1.92, 18.63], [0.01, 0.53, 20.83], [5.59, 6.03, 21.25], [5.58, 2.11, 21.07], [3.73, 3.75, 21.47], [5.58, 2.24, 23.42], [3.54, 7.72, 23.85], [3.74, 3.58, 23.94], [5.59, 5.42, 24.36], [1.88, 3.49, 35.78], [6.89, 4.86, 35.78], [0.58, 6.02, 35.77], [4.32, 4.85, 35.78], [3.18, 6.02, 35.77], [1.88, 6.02, 34.68], [1.88, 0.96, 34.67], [4.33, 3.49, 34.7], [6.88, 3.49, 34.7], [1.88, 4.8, 33.43], [1.88, 2.18, 33.43], [3.13, 3.49, 33.42], [0.63, 3.49, 33.42], [1.88, 7.38, 32.22], [3.14, 4.82, 32.19], [0.61, 2.17, 32.19], [0.61, 4.81, 32.19], [3.15, 2.17, 32.19], [1.88, 2.17, 30.95], [1.88, 4.81, 30.94], [0.64, 3.49, 30.96], [3.12, 3.49, 30.96], [1.88, 0.94, 29.71], [1.88, 6.03, 29.71], [6.82, 3.49, 29.7], [4.39, 3.49, 29.71], [1.88, 3.49, 28.7], [6.81, 4.85, 28.45], [0.64, 6.06, 28.44], [4.4, 4.85, 28.45], [3.11, 6.05, 28.43], [1.87, 6.37, 26.92], [1.87, 0.56, 26.95], [4.18, 3.53, 27.29], [7.05, 3.53, 27.31], [1.85, 5.07, 25.72], [1.87, 2.07, 26.18], [2.72, 3.48, 26.36], [1.05, 3.51, 26.35], [5.6, 7.38, 35.78], [3.16, 0.96, 35.78], [4.3, 2.13, 35.77], [0.59, 0.96, 35.78], [6.9, 2.13, 35.77], [5.6, 2.13, 34.68], [5.6, 4.85, 34.67], [0.6, 7.39, 34.7], [3.16, 7.39, 34.7], [5.6, 0.91, 33.43], [5.6, 6.07, 33.43], [6.85, 7.39, 33.42], [4.35, 7.38, 33.42], [5.6, 3.49, 32.22], [6.87, 0.93, 32.19], [4.33, 6.06, 32.19], [4.34, 0.92, 32.19], [6.87, 6.06, 32.19], [5.6, 6.06, 30.95], [5.6, 0.92, 30.94], [4.36, 7.38, 30.96], [6.85, 7.38, 30.96], [5.6, 4.83, 29.75], [5.6, 2.15, 29.73], [3.08, 7.38, 29.72], [0.68, 7.38, 29.72], [5.6, 7.38, 28.69], [3.11, 0.92, 28.42], [4.39, 2.15, 28.43], [0.64, 0.91, 28.42], [6.82, 2.15, 28.43], [5.61, 2.55, 26.99], [5.62, 4.5, 26.97], [0.43, 7.34, 27.22], [3.31, 7.34, 27.22], [5.62, 1.07, 26.22], [5.64, 5.72, 25.72], [6.39, 7.38, 26.3], [4.78, 7.43, 26.33]], "relaxed_positions_A": [[1.86, 7.28, 7.62], [3.73, 4.9, 7.42], [3.72, 0.94, 7.74], [1.86, 2.61, 7.92], [3.72, 1.22, 10.06], [1.86, 6.66, 10.35], [1.86, 2.84, 10.29], [0.0, 4.4, 10.57], [1.86, 2.97, 12.78], [3.72, 0.66, 13.02], [3.72, 4.56, 13.02], [1.86, 6.14, 13.25], [3.72, 4.75, 15.47], [1.86, 2.44, 15.7], [1.86, 6.34, 15.7], [0.0, 0.14, 15.94], [1.86, 6.53, 18.15], [3.72, 4.22, 18.39], [3.72, 0.33, 18.39], [1.86, 1.92, 18.63], [3.71, 0.53, 20.82], [1.86, 5.99, 21.17], [1.86, 2.15, 21.05], [7.44, 3.74, 21.49], [1.86, 2.24, 23.38], [0.2, 7.7, 23.85], [7.42, 3.56, 23.95], [1.87, 5.27, 24.38], [5.58, 7.28, 7.62], [0.0, 4.9, 7.42], [7.44, 0.94, 7.74], [5.58, 2.61, 7.92], [0.0, 1.22, 10.06], [5.59, 6.66, 10.35], [5.58, 2.84, 10.29], [3.72, 4.4, 10.57], [5.58, 2.97, 12.78], [7.44, 0.66, 13.02], [7.44, 4.56, 13.02], [5.58, 6.14, 13.25], [7.44, 4.75, 15.47], [5.58, 2.44, 15.7], [5.58, 6.34, 15.7], [3.72, 0.14, 15.94], [5.58, 6.53, 18.15], [7.44, 4.22, 18.39], [7.44, 0.33, 18.39], [5.58, 1.92, 18.63], [0.01, 0.53, 20.82], [5.59, 6.03, 21.26], [5.59, 2.12, 21.07], [3.74, 3.74, 21.48], [5.59, 2.22, 23.4], [3.54, 7.69, 23.85], [3.75, 3.57, 23.94], [5.59, 5.49, 24.44], [1.87, 3.51, 35.81], [6.88, 4.88, 35.81], [0.58, 6.05, 35.81], [4.31, 4.88, 35.81], [3.17, 6.04, 35.8], [1.87, 6.05, 34.71], [1.87, 0.98, 34.7], [4.32, 3.52, 34.73], [6.87, 3.52, 34.73], [1.87, 4.83, 33.46], [1.88, 2.2, 33.46], [3.12, 3.52, 33.45], [0.63, 3.51, 33.45], [1.88, 7.41, 32.25], [3.14, 4.84, 32.22], [0.6, 2.19, 32.22], [0.61, 4.84, 32.22], [3.15, 2.19, 32.22], [1.88, 2.19, 30.98], [1.87, 4.83, 30.97], [0.63, 3.51, 30.99], [3.12, 3.51, 31.0], [1.87, 0.97, 29.72], [1.88, 6.06, 29.73], [6.83, 3.51, 29.76], [4.37, 3.51, 29.76], [1.88, 3.51, 28.7], [6.83, 4.85, 28.5], [0.65, 6.09, 28.47], [4.36, 4.85, 28.49], [3.1, 6.08, 28.47], [1.87, 6.4, 26.96], [1.87, 0.57, 26.98], [4.15, 3.57, 27.3], [7.05, 3.57, 27.31], [1.87, 5.09, 25.8], [1.87, 2.06, 26.16], [2.7, 3.47, 26.36], [1.05, 3.47, 26.36], [5.59, 7.41, 35.81], [3.16, 0.99, 35.81], [4.3, 2.15, 35.81], [0.59, 0.98, 35.81], [6.89, 2.15, 35.8], [5.6, 2.15, 34.71], [5.6, 4.87, 34.7], [0.6, 7.41, 34.73], [3.15, 7.41, 34.73], [5.6, 0.94, 33.46], [5.6, 6.09, 33.46], [6.85, 7.41, 33.45], [4.35, 7.41, 33.45], [5.6, 3.51, 32.25], [6.86, 0.95, 32.22], [4.33, 6.09, 32.22], [4.33, 0.94, 32.22], [6.87, 6.08, 32.22], [5.6, 6.08, 30.98], [5.6, 0.94, 30.97], [4.35, 7.41, 30.99], [6.84, 7.41, 31.0], [5.6, 4.85, 29.75], [5.6, 2.18, 29.75], [3.09, 7.41, 29.76], [0.67, 7.41, 29.77], [5.6, 7.38, 28.71], [3.12, 0.92, 28.44], [4.39, 2.19, 28.45], [0.63, 0.92, 28.44], [6.81, 2.18, 28.45], [5.6, 2.6, 27.0], [5.6, 4.52, 27.02], [0.43, 7.36, 27.24], [3.32, 7.36, 27.24], [5.6, 1.13, 26.19], [5.6, 5.78, 25.81], [6.4, 7.49, 26.33], [4.78, 7.5, 26.34]], "largest_force_eV_per_A": 0.041}, "run_times": ["structure search with the learned potential PET-MAD and D3 (134 atoms): 194 s on 16 vCPUs (Intel Xeon).", "r²SCAN+rVV10 potentials and edges of a bulk crystal in our DFT code (4 atoms): 8 s on 16 vCPUs (AMD EPYC).", "HSE06 band edges of a bulk crystal in our DFT code (4 atoms): 8 s on 16 vCPUs (AMD EPYC).", "r²SCAN+rVV10 relaxation of a slab in our DFT code, 5 runs (56 to 134 atoms): 32 to 190 s each on 16 vCPUs (AMD EPYC, Intel Xeon).", "r²SCAN+rVV10 single point of a slab in our DFT code, 5 runs (56 to 134 atoms): 41 to 200 s each on 16 vCPUs (AMD EPYC, Intel Xeon)."]}